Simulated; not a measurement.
{"formula": "LaInPO", "space_group": "R-3m", "property": "orbital make-up of the electronic states", "method": {"name": "r²SCAN, with Löwdin's projections of the states", "program": "our DFT code", "known_error": "In our tests on 61 crystals, our DFT code and VASP agreed within 0.05 eV on a centre and 1 point on a share nine times in ten, but another choice of orbitals often changes a share by 10 to 60% of itself, and typically moves a centre by 0.1 eV, or by 0.3 for an early metal's d and 0.7 for a metal's p."}, "notes": ["Our DFT code projects the states on free atoms' orbitals, made orthogonal by Löwdin's method, and our own script averages over energy, so counts and shares are approximate.", "A shell's centre is the mean energy of the middle 80% of its filled states, over all its element's atoms, and its marks are the means around their 10% and 90% points. Its count includes its share of the bonds, so a formally empty shell has one too.", "What a shell has below the lowest energy that is counted, as in the 2s bands of N, O and F, is left out, so its count can be short.", "Energies are from the valence-band top, and states are counted down to −12 eV, or −17 for In 5s. A shell may have gaps between its marks, so its centre is a mean and needn't be a level. Weight in a distant band can pull a mark far out, and the centre too.", "The shares of the highest filled and the lowest empty state are means over any states that are degenerate with them. Those within 0.3 eV can differ, since a flatter band nearby can outweigh that state.", "The rest of the states lies in shells that aren't named, such as most elements' outer s, or in no orbital, as between the atoms. Most metals' empty p shells aren't projected on, so their neighbours' counts and shares take in part of that weight.", "The d shell of La is wide enough to take in part of the neighbours' states, so its weight in the filled states can be too high.", "The f shell of La is empty in the free atom, so its count is mixed in from other states, and its weight in the filled states depends much on the projection.", "r²SCAN puts the empty f levels of La too low, so their share of the lowest empty states can be too high.", "These states are calculated without spin–orbit coupling, which would split In 5p.", "The remaining notes are on the crystal's structure and ground state.", "The gap in r²SCAN is typically 20 to 30% too narrow, by our tests."], "values": {"filled_shells": {"La 5d": {"electrons_per_atom": 1.4, "centre_eV": -3.68, "lower_mark_eV": -6.2, "upper_mark_eV": -1.5}, "La 4f": {"electrons_per_atom": 0.2, "centre_eV": -2.71, "lower_mark_eV": -4.1, "upper_mark_eV": -0.6}, "In 5s": {"electrons_per_atom": 1.1, "centre_eV": -5.44, "lower_mark_eV": -10.2, "upper_mark_eV": -2.1}, "In 5p": {"electrons_per_atom": 1.7, "centre_eV": -3.38, "lower_mark_eV": -9.9, "upper_mark_eV": -0.8}, "P 3p": {"electrons_per_atom": 3.9, "centre_eV": -2.2, "lower_mark_eV": -5.0, "upper_mark_eV": -0.7}, "O 2p": {"electrons_per_atom": 4.7, "centre_eV": -3.62, "lower_mark_eV": -4.3, "upper_mark_eV": -2.6}}, "shares_within_0.3_eV_of_the_valence_band_top_percent": {"P 3p": 48, "In 5p": 20, "La 5d": 7, "La 4f": 6, "In 5s": 5, "O 2p": 4, "the rest": 10}, "shares_within_0.3_eV_of_the_conduction_band_bottom_percent": {"La 5d": 52, "La 4f": 19, "O 2p": 7, "In 5s": 7, "P 3p": 3, "In 5p": 3, "the rest": 8}, "shares_of_the_highest_filled_state_percent": {"P 3p": 45, "In 5p": 21, "La 5d": 9, "La 4f": 7, "O 2p": 5, "In 5s": 2, "the rest": 11}, "shares_of_the_lowest_empty_state_percent": {"La 5d": 72, "La 4f": 14, "O 2p": 6, "In 5p": 3, "P 3p": 1, "In 5s": 1, "the rest": 4}}, "structure": {"cell": {"a": 4.064, "c": 36.991}, "sites": [["La", "6c", 0, 0, 0.2077], ["In", "6c", 0, 0, 0.0377], ["P", "6c", 0, 0, 0.4022], ["O", "6c", 0, 0, 0.1428]], "relaxed_in": "r²SCAN", "starting_structure": "a guess, made by putting other elements into another crystal's structure, and relaxing or resizing it with learned potentials"}, "ground_state": {"method": "r²SCAN", "program": "our DFT code", "energy_above_hull_meV_per_atom": 0, "magnetic_order": "none"}, "run_times": {"this_property": ["Our DFT code, r²SCAN single point with density of states (8 atoms, 7×7×7 k-mesh, 16×16×16 k-mesh for the density of states): 21 s on 16 vCPUs (AMD EPYC)."]}}